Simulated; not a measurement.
{"property": "ideal shear strength", "host": "NbAl3", "host_structure": "D0₂₂", "load": "shear on (0 0 1) along [1 1 0]", "series": ["Ideal strengths of D0₂₂ NbAl3", "The ideal strength of D0₂₂ crystals in shear on (0 0 1) along [1 1 0]"], "definition": "The crystal's (0 0 1) planes, whose normal is z, are sheared evenly towards [1 1 0], which is x, with its atoms and the other five stresses relaxed. The ideal strength is the first peak of the true stress against the engineering strain, along a path that keeps the cell's periodicity and the symmetry that the load leaves. It is an upper bound for a crystal with no defects, and real ones usually fail far below it.", "method": "r²SCAN, PBEsol and RPBE each relaxed the crystal and followed its own path, in VASP 6.6.1 (a patched build), in a cell of 4 atoms with 3,087 k-points and Methfessel–Paxton smearing of 0.2 eV. All values are from plane waves to 600 eV and the PAW datasets Nb_sv_GW and Al. Stresses were corrected for the basis's Pulay stress. An optimiser of ours relaxed whatever the load's symmetry leaves free, until what was left should change the stress by about 1% or 0.02 GPa, though a point, even the peak, can be some 6% high where the crystal is about to give way. The highest point was then nudged, within that symmetry, and relaxed again more tightly. A fall of under 2% or 0.12 GPa isn't counted as a peak. The peak is the highest calculated point, so its strain can be off by half a step, and its stress can be about 2% low. The runs had no spin, and at the highest stress a start from parallel moments found no lower state. r²SCAN's path was tested near its highest stress, and further back if it was unstable there. The test took the phonons by finite displacements (Phonopy), at the 8 wavevectors of a supercell of 32 atoms with 128 k-points, and long waves in every direction from the elastic constants under that stress. It misses instabilities at other wavevectors, and any that has healed by that strain. Wavevectors are in the conventional cell's reciprocal vectors. There is no spin–orbit coupling, zero-point motion or temperature.", "known_errors": "On the cases calculated so far, the main method missed its check against published measurements, most of them taken from abstracts or at second hand: a crystal's lowest limit in shear differed from the stress at an indenter's first pop-in by 38% (1.9 GPa) at the median of 22 crystals, and was the higher in 12, and the order was right in 83% of the pairs whose measurements differ by over 30%. In a sample of cases, a finer k-mesh with less smearing moved most peaks by under 1%, but several metals' by up to 7%. Where a curve pauses, the mesh can also decide whether that pause counts as the first peak, and so change the value severalfold. Single points in a second code, our DFT code, on the same structures gave most peak stresses within 2%, and all over 1 GPa within 6%. A metal's first slope is less certain than its peak. ", "peak_stress_GPa": {"r2SCAN": 18.8, "PBEsol": 17.6, "RPBE": 15.9}, "agreement": "The methods span 2.9 GPa, or 17% of their mean size.", "strain_at_the_peak_percent": {"r2SCAN": 24.5, "PBEsol": 24.5, "RPBE": 24.5}, "how_the_path_ends": {"r2SCAN, PBEsol and RPBE": "The stress passes through a smooth peak."}, "earlier_instability": "In r²SCAN the path becomes unstable at about 20.5% strain and 18.2 GPa, which is 97% of its highest stress, by a soft phonon at q = (0.5, -0.5, 0). Beyond that the crystal would leave this path. It may fail there, or turn into a less symmetric form that carries more, which wasn't followed.", "peak_stress_over_modulus_under_this_load_r2SCAN": 0.162, "unstrained_crystal": {"space_group": "I4/mmm (139)", "conventional_cell_to_which_the_indices_refer": {"r2SCAN": {"a_ang": 3.832, "c_ang": 8.572}, "PBEsol": {"a_ang": 3.825, "c_ang": 8.571}, "RPBE": {"a_ang": 3.874, "c_ang": 8.68}}, "modulus_under_this_load_from_the_elastic_constants_r2SCAN_GPa": 116, "the_same_from_a_parabola_through_the_path's_first_three_points_r2SCAN_GPa": 117, "structure_r2SCAN": {"cell_ang": [[0.0, 2.71, 4.286], [0.0, -2.71, 4.286], [2.71, 0.0, -4.286]], "atoms_ang": ["Nb 0.000 0.000 0.000", "Al 0.000 0.000 4.286", "Al 1.355 1.355 2.143", "Al 1.355 -1.355 2.143"]}}, "path_r2SCAN": {"columns": ["strain_percent", "stress_GPa", "energy_meV_per_atom", "volume_change_percent", "strain_along_z_percent", "the_Nb–Al_bond_that_stretches_most_ang"], "rows": ["0.0 | 0.0 | 0.0 | 0.0 | 0.0 | 2.875", "1.4 | 1.62 | 1.1 | 0.0 | 0.0 | 2.89", "3.5 | 4.04 | 7.0 | 0.1 | 0.1 | 2.915", "7.0 | 7.9 | 27.6 | 0.4 | 0.4 | 2.96", "10.5 | 11.5 | 61.0 | 1.0 | 0.9 | 3.009", "14.0 | 14.6 | 106.0 | 1.7 | 1.6 | 3.062", "17.5 | 16.9 | 160.5 | 2.5 | 2.4 | 3.118", "21.0 | 18.3 | 221.4 | 3.5 | 3.5 | 3.177", "24.5 | 18.8 | 285.1 | 4.7 | 4.7 | 3.239", "28.0 | 18.4 | 348.1 | 5.9 | 5.9 | 3.303"]}, "tests_of_stability_r2SCAN": {"columns": ["strain_percent", "lowest_phonon", "stiffness_of_the_softest_long_wave_GPa"], "rows": ["14.0 | 3.40 THz at q = (0.5, -0.5, 0) | 50.3", "17.5 | 2.33 THz at q = (0.5, -0.5, 0) | 39.6", "21.0 | 0.91i THz at q = (0.5, -0.5, 0) | 24.8"]}, "path_PBEsol_strain_percent_and_stress_GPa": "0.0 0.0; 1.4 1.54; 3.5 3.81; 7.0 7.47; 10.5 10.8; 14.0 13.7; 17.5 15.9; 21.0 17.2; 24.5 17.6; 28.0 17.3; 31.5 16.9", "path_RPBE_strain_percent_and_stress_GPa": "0.0 0.0; 1.4 1.41; 3.5 3.48; 7.0 6.82; 10.5 9.89; 14.0 12.5; 17.5 14.5; 21.0 15.6; 24.5 15.9; 28.0 15.6; 31.5 15.3", "at_the_highest_stress_r2SCAN": {"space_group": "C2/m (12)", "stresses_xx_yy_zz_yz_xz_xy_GPa_tension_positive": [-0.01, 0.01, -0.01, 0.0, 18.8, 0.0], "bonds_in_the_cell_with_their_lengths_unstrained_and_here_ang": ["4 Nb–Al: 2.87 to 3.24", "4 Al–Al: 2.87 to 3.21", "1 Al–Al: 2.71 to 2.77", "4 Nb–Al: 2.71 to 2.71", "2 Al–Al: 2.71 to 2.71", "1 Al–Al: 2.71 to 2.64", "4 Al–Al: 2.87 to 2.76", "4 Nb–Al: 2.87 to 2.73"], "structure": {"cell_ang": [[1.05, 2.708, 4.485], [1.05, -2.708, 4.485], [1.662, 0.0, -4.485]], "atoms_ang": ["Nb 0.000 0.000 0.000", "Al 1.050 0.000 4.485", "Al 1.881 1.387 2.243", "Al 1.881 -1.387 2.243"]}}, "run_times": ["r²SCAN relaxation of the crystal, in VASP (4 atoms): 722 s on 16 vCPUs (Intel Xeon).", "r²SCAN relaxations along the path, in VASP, 3 runs (4 atoms): 1,241 to 1,420 s each on 16 vCPUs (AMD EPYC).", "r²SCAN single point at the peak, and a trial of moments, in VASP (4 atoms): 1,198 s on 16 vCPUs (AMD EPYC).", "r²SCAN phonons and stiffness of the unstrained crystal, in VASP (32 atoms): 5,126 s on 32 vCPUs (AMD EPYC).", "r²SCAN phonons and stiffness of the strained crystal, in VASP, 3 runs (32 atoms): 5,398 to 11,394 s each on 32 vCPUs (AMD EPYC, Intel Xeon).", "PBEsol relaxation of the crystal, in VASP (4 atoms): 96 s on 16 vCPUs (AMD EPYC).", "PBEsol relaxations along the path, in VASP (4 atoms): 1,079 s on 16 vCPUs (AMD EPYC).", "RPBE relaxation of the crystal, in VASP (4 atoms): 73 s on 16 vCPUs (AMD EPYC).", "RPBE relaxations along the path, in VASP (4 atoms): 1,360 s on 16 vCPUs (Intel Xeon)."]}